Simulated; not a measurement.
{"formula": "Fr2PdF5", "space_group": "P4/mmm", "property": "effective masses", "method": {"name": "r²SCAN without spin–orbit coupling or phonons, as the bare bands' conductivity masses, averaged over each edge's carriers at 300 K", "program": "The DFT code and BoltzTraP2 26.3.1", "known_error": "We have no test on magnets, whose masses depend strongly on the functional."}, "notes": ["A carrier's mass is the harmonic mean over directions.", "The distance to the next band is the least at one k-point, among the states within 0.1 eV of the edge.", "Spin–orbit coupling on its heavy atoms can change the masses markedly.", "The moments are held in their order, which a real crystal may have lost at 300 K. Another order, even of nearly the same energy, can halve or double a heavy mass.", "Values are capped at 50 mₑ. A heavier mass is only rough, and the interpolation's noise can make it far too light.", "The remaining notes are on the crystal's structure and ground state.", "Nearly all the compounds of Fr from which the hull is built are copies of like elements' compounds, so a missing competing phase is likelier than usual.", "r²SCAN can choose the wrong magnetic order, or give one to a crystal that really has none."], "caution": "Some of these results are doubtful; see the notes after them.", "structure": {"cell": {"a": 6.559, "c": 4.345}, "sites": [["Fr", "2e", 0, 0.5, 0.5], ["Pd", "1a", 0, 0, 0], ["F", "1b", 0, 0, 0.5], ["F", "4j", 0.2116, 0.2116, 0]], "relaxed_in": "r²SCAN", "starting_structure": "a guess, made by putting other elements into another crystal's structure, with its cell estimated from like compounds, by learned potentials and a fit to DFT's volumes"}, "values": {"electron_mass_mₑ": 0.8, "electron_masses_by_direction_mₑ": {"in the ab plane": "over 50", "along c": 0.27}, "electron_density_of_states_mass_mₑ": 5.7, "effective_density_of_conduction_states_at_300_K_per_cm3": 3.4e+20, "distance_to_the_next_conduction_band_of_its_spin_eV": 0.12, "hole_mass_mₑ": 0.57, "hole_masses_by_direction_mₑ": {"in the ab plane": "over 50", "along c": 0.19}, "hole_density_of_states_mass_mₑ": 5.2, "effective_density_of_valence_states_at_300_K_per_cm3": 3e+20, "distance_to_the_next_valence_band_of_its_spin_eV": 0.94}, "ground_state": {"method": "r²SCAN", "program": "dft", "energy_above_hull_meV_per_atom": 0, "magnetic_order": "antiferromagnetic"}, "notes_on_the_results": {"notes": ["Electrons: 90 mₑ in the ab plane and 0.27 along c, with a harmonic mean of 0.80. Their density-of-states mass, with all bands and valleys, is 5.66 mₑ. At the edge's own wavevector, the next band of its spin lies 0.31 eV higher. Among the states within 0.1 eV of the edge, that vertical distance falls to about 0.12 eV.", "Holes: 110 mₑ in the ab plane and 0.19 along c, with a harmonic mean of 0.57. Their density-of-states mass, with all bands and valleys, is 5.22 mₑ. At the edge's own wavevector, the next band of its spin lies 1.06 eV lower. Among the states within 0.1 eV of the edge, that vertical distance falls to about 0.94 eV.", "The gap of these bands, 1.21 eV, is well under HSE06's, 2.98, so a light band's mass is probably too light.", "The magnetic cell is twice as large as the crystal's primitive cell. That folds the bands, so the next band can be the same one, brought from another wavevector.", "The remaining notes are on the crystal's structure and ground state.", "Without a U, the gap in r²SCAN of a compound with moments on an open d shell can be several times too narrow."]}, "run_times": {"this_property": ["r²SCAN single point with band energies, 7 runs (16 atoms, 96 k-points, spin-polarised): from 24 s (bands at 1 k-point) to 3.6 min (bands at 320 k-points) on 16 vCPUs (Intel Xeon), summing to 14 min.", "BoltzTraP2, band interpolation and Boltzmann transport (16 atoms, 6 bands, 743 irreducible k-points): 17 s on 4 vCPUs (Intel Xeon).", "Together these used 3.7 vCPU-hours."]}}